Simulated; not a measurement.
{"material": "amorphous Si₅₀Al₃₂Mg₁₈ oxide", "family": "silicate, aluminate and oxynitride glasses", "design": {"Al": 32, "Mg": 18, "Sr": 0, "La": 0, "Y": 0, "Sc": 0, "Ta": 0, "Ti": 0, "nitrogen": 0}, "nominal_atomic_percent": {"Si": 18.8, "Al": 12.03, "Mg": 6.77, "O": 62.41}, "method": "One small cell of this glass, which a learned potential quenched from the melt. r²SCAN in the DFT code relaxed the atoms without spin, in a cell whose volume the potential had set, and HSE06 was run on the result. A gap lies between a cell's highest filled and lowest empty levels at Γ, so tail and defect states count. The formation energy is from the elements' crystals and O₂ and N₂ molecules, with no correction. The quench is many orders of magnitude faster than any real melt's, and the glass has no hydrogen or pores, so a deposited film may be denser or lighter. This composition may crystallise or unmix when it is really melted.", "check_against_measurements": "None of these values has been checked against measurements.", "atoms_in_the_cell": {"Al": 10, "Mg": 5, "O": 50, "Si": 15}, "shows_crystalline_order": false, "formation_energy_ev_per_atom": -2.971, "r2scan_gap_ev": 4.298, "hse06_gap_ev": 5.37, "relaxation": {"converged": true, "steps": 5, "energy_change_ev": -0.077, "largest_force_left_ev_per_angstrom": 0.047}, "structure_from_the_learned_potential": {"cubic_cell_side_angstrom": 10.206, "positions_angstrom": {"Al": [[1.809, 8.101, 2.724], [0.494, 3.387, 6.689], [1.964, 0.458, 1.212], [3.152, 5.223, 0.083], [0.475, 6.587, 6.676], [0.063, 5.63, 9.176], [3.306, 3.214, 5.243], [8.194, 5.374, 1.407], [2.001, 5.461, 4.657], [3.634, 6.332, 7.305]], "Mg": [[1.624, 7.928, 9.567], [8.587, 8.087, 7.675], [4.942, 0.93, 5.836], [4.237, 5.875, 3.004], [6.444, 7.474, 5.601]], "O": [[5.896, 9.926, 4.086], [0.182, 5.977, 4.923], [5.044, 7.404, 4.1], [6.702, 8.807, 7.17], [7.253, 9.971, 9.37], [1.934, 9.879, 8.402], [1.222, 2.191, 7.716], [4.685, 9.898, 8.678], [5.921, 7.752, 9.556], [6.86, 1.633, 5.277], [9.385, 6.143, 2.444], [4.346, 2.946, 6.679], [5.258, 8.611, 1.79], [9.268, 2.696, 5.989], [8.026, 7.288, 4.493], [3.251, 7.77, 8.249], [7.758, 6.349, 7.279], [1.6, 5.923, 10.04], [7.438, 1.911, 7.77], [3.413, 1.56, 4.62], [1.207, 10.165, 5.175], [8.167, 1.929, 0.162], [4.194, 6.4, 0.933], [3.504, 3.802, 1.004], [8.676, 10.067, 4.66], [5.27, 6.111, 6.658], [7.85, 3.794, 2.055], [7.019, 4.068, 6.143], [6.715, 6.347, 1.483], [2.258, 6.381, 6.224], [3.648, 4.627, 4.321], [3.577, 1.066, 1.157], [1.012, 1.243, 0.032], [7.613, 1.225, 2.662], [9.539, 0.449, 8.463], [3.231, 9.273, 3.532], [2.325, 6.538, 3.225], [3.764, 9.686, 6.301], [8.898, 5.25, 10.054], [1.462, 0.814, 2.835], [0.199, 8.28, 3.644], [9.943, 8.269, 6.208], [4.379, 2.423, 9.225], [1.654, 3.773, 5.435], [0.272, 4.93, 7.528], [6.018, 4.336, 8.418], [0.1, 7.271, 8.405], [1.784, 8.841, 1.138], [5.778, 2.402, 1.246], [3.574, 4.904, 8.481]], "Si": [[7.347, 0.58, 4.087], [2.344, 0.451, 4.104], [7.362, 2.392, 1.516], [3.398, 9.365, 7.806], [8.121, 1.09, 9.008], [5.593, 7.276, 0.856], [7.724, 2.633, 6.319], [10.068, 9.284, 4.965], [6.098, 9.097, 8.649], [6.614, 5.256, 7.195], [4.587, 3.59, 8.166], [4.275, 2.405, 0.664], [0.903, 0.97, 8.68], [4.888, 8.806, 3.36], [9.384, 6.793, 3.876]]}}, "structure_relaxed_by_dft": {"cubic_cell_side_angstrom": 10.206, "positions_angstrom": {"Al": [[1.807, 8.092, 2.706], [0.493, 3.389, 6.688], [1.985, 0.465, 1.214], [3.126, 5.219, 0.095], [0.476, 6.59, 6.668], [0.051, 5.63, 9.169], [3.298, 3.225, 5.238], [8.217, 5.385, 1.39], [2.001, 5.466, 4.647], [3.628, 6.32, 7.308]], "Mg": [[1.618, 7.922, 9.562], [8.569, 8.061, 7.674], [4.935, 0.937, 5.872], [4.251, 5.878, 3.009], [6.469, 7.426, 5.598]], "O": [[5.905, 9.912, 4.087], [0.181, 5.983, 4.916], [5.063, 7.403, 4.111], [6.678, 8.784, 7.171], [7.26, 9.953, 9.369], [1.931, 9.882, 8.415], [1.251, 2.207, 7.721], [4.678, 9.895, 8.671], [5.928, 7.748, 9.554], [6.851, 1.614, 5.294], [9.424, 6.146, 2.421], [4.335, 2.944, 6.685], [5.247, 8.604, 1.791], [9.264, 2.667, 6.019], [8.028, 7.277, 4.466], [3.248, 7.772, 8.243], [7.748, 6.327, 7.254], [1.583, 5.938, 10.046], [7.422, 1.901, 7.788], [3.42, 1.562, 4.619], [1.205, 10.176, 5.175], [8.164, 1.944, 0.165], [4.2, 6.389, 0.927], [3.482, 3.791, 1.009], [8.684, 10.08, 4.636], [5.264, 6.086, 6.667], [7.866, 3.808, 2.056], [7.016, 4.049, 6.155], [6.726, 6.359, 1.499], [2.259, 6.379, 6.22], [3.655, 4.636, 4.326], [3.606, 1.056, 1.152], [1.049, 1.281, 0.036], [7.594, 1.245, 2.667], [9.55, 0.493, 8.476], [3.247, 9.278, 3.528], [2.333, 6.54, 3.214], [3.745, 9.698, 6.311], [8.863, 5.268, 10.019], [1.477, 0.813, 2.84], [0.208, 8.275, 3.639], [9.931, 8.29, 6.203], [4.362, 2.421, 9.226], [1.645, 3.77, 5.416], [0.267, 4.935, 7.522], [6.016, 4.331, 8.437], [0.095, 7.276, 8.393], [1.796, 8.849, 1.129], [5.779, 2.455, 1.241], [3.553, 4.895, 8.485]], "Si": [[7.341, 0.585, 4.083], [2.353, 0.447, 4.107], [7.366, 2.417, 1.517], [3.384, 9.364, 7.809], [8.118, 1.084, 9.023], [5.595, 7.266, 0.86], [7.725, 2.612, 6.34], [10.069, 9.284, 4.946], [6.087, 9.093, 8.65], [6.608, 5.237, 7.21], [4.581, 3.591, 8.176], [4.274, 2.41, 0.666], [0.917, 0.994, 8.691], [4.9, 8.795, 3.36], [9.386, 6.78, 3.858]]}}, "run_times": ["a learned potential's quench at 7 K/ps in LAMMPS, 4 melts to a run, 4 runs (399 atoms): 4,432 to 5,170 s each on 4 vCPUs (AMD EPYC).", "a learned potential's quench of 6 small cells in LAMMPS (80 atoms): 225 s on 4 vCPUs (AMD EPYC).", "r²SCAN relaxation, 6 runs (80 to 83 atoms): 23 to 37 s each on 16 vCPUs (Intel Xeon).", "r²SCAN single point, 6 runs (80 to 83 atoms): 7 to 12 s each on 16 vCPUs (Intel Xeon).", "HSE06 single point, 6 runs (80 to 83 atoms): 22 to 35 s each on 16 vCPUs (Intel Xeon)."]}